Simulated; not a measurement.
{"formula": "Y11Si10", "space_group": "I4/mmm", "property": "magnetic ground state among collinear orders", "method": {"name": "r²SCAN", "program": "dft", "known_error": "On metals with no moment on V to Ni or in an f shell in our tests, it told rightly whether a magnet has a net moment or is an antiferromagnet in 4 of 7, gave moments to 7 of 18 that have no magnetic order, and made weak magnets' moments several times too large. Its competing phases and elements may have used any of our builds. Put on one zero, their energies agreed within 0.13 meV per atom in nine of ten, but about one magnetic run in fifty ended in another state."}, "notes": ["The moments are spins alone, and a site's is that within a sphere whose radius is about 0.4 of its atom's shortest bond.", "A label such as Y1 counts that element's sites, in the structure's order.", "The polarisation is averaged over about 0.1 eV."], "caution": "Some of these results are doubtful; see the notes after them.", "structure": {"cell": {"a": 10.708, "c": 16.614}, "sites": [["Y", "4e", 0, 0, 0.3406], ["Y", "8h", 0.1846, 0.1846, 0], ["Y", "16n", 0, 0.2535, 0.1902], ["Y", "16n", 0, 0.315, 0.3967], ["Si", "4d", 0, 0.5, 0.25], ["Si", "4e", 0, 0, 0.109], ["Si", "8h", 0.387, 0.387, 0], ["Si", "8i", 0.3792, 0, 0], ["Si", "16m", 0.211, 0.211, 0.3131]], "relaxed_in": "r²SCAN", "starting_structure": "a guess, made by putting other elements into another crystal's structure, and relaxing or resizing it with learned potentials"}, "values": {"magnetic_order": "ferromagnetic", "kind_of_order_is_decided_in_this_method": false, "net_moment_μB_per_formula_unit": 0.63, "magnetisation_T": 0.015, "site_moments_μB": {"Y1": 0.1}, "spin_polarisation_at_fermi_level_percent": 4, "list_of_orders": [{"order": "parallel spins", "energy_meV_per_magnetic_atom": 0}, {"order": "no moments", "energy_meV_per_magnetic_atom": 3.2}]}, "ground_state": {"method": "r²SCAN", "program": "dft", "energy_above_hull_meV_per_atom": 43}, "notes_on_the_results": {"notes": ["By their coarse meshes of k-points, the list's energies can be several meV off.", "The magnetic order is undecided, since no order with opposed spins was tried. The values are for parallel spins. DFT often gives a metal weak moments that the real one lacks, so this one's may not be real.", "This is the lowest state found from two collinear starts. The list's distances and energies, per magnetic atom, are from rougher runs with fewer k-points, on the structure relaxed from parallel spins. With the full k-points, and relaxed only where that promised a gain, the best other state lies 5.2 meV per magnetic atom higher. Most of the moment lies outside the spheres of the atoms that count as magnetic, so these energies aren't couplings between those atoms' spins. The atoms that count as magnetic here are 1/11 of the Y."]}}